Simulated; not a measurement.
{"property": "local vibrational modes of a defect", "host": "4H-SiC", "formula": "SiC", "defect": "Ti on a site of Si paired with an interstitial C", "symbol": "Ti_Si–C_i", "charge": "-1", "space_group_of_the_host": "P6_3mc", "series": ["Local modes of an interstitial C paired with another defect, in 4H-SiC", "Local modes of Ti_Si–C_i in 4H-SiC, by charge", "Local modes of Ti_Si–C_i(-1) across hosts"], "method": "Every value is calculated by DFT, and not measured, in the plane-wave PAW program VASP 6.6.1, and is in the meta-GGA r²SCAN unless it's under another method's name. The cell has 96 sites, on the lattice of r²SCAN in our DFT code, with one mean-value k-point, a cutoff of 500 eV and the PAW files C_GW_new, Si and Ti_sv_GW. Its charge has a uniform background, and its forces no correction for that. Each run began with a rough one in PBEsol, from neutral atoms, whose mismatch in charge can set off a BRMIX warning there. The form and spin that it starts from were the lowest at this charge in HSE06, in a search of many sites, shapes and spins in our DFT code, on an earlier build, in which this charge is stable for some Fermi levels. That leaves out states whose carrier spreads into the host's bands. Such a search misses a lower form in about 4% of cases. r²SCAN relaxed that start, and moved the light atom (C#1) by ±0.02 Å along three axes. The other force constants began as the perfect supercell's in r²SCAN, with guessed springs for new bonds. Those that a local mode needs were then calculated, by further moves along it, until at least 95% of it lay along calculated moves. That analysis is by our own code. To compare methods, the screened hybrid HSE06 and the GGAs PBEsol and RPBE were each set to relax the defect in that cell, and to move it there along the highest of those modes, up to three (only the highest of a degenerate set), allowing for a small change in their shape. All keep that one lattice. Each method's own would change its values. There is no dispersion term, spin–orbit coupling, temperature or zero-point expansion of the lattice.", "lab_check": "For modes of heavier atoms, r²SCAN passed a check against 45 measured lines in semiconductors, with none in an oxide. It found no mode for one. Its harmonic values of the rest were 2.0% off on average and 9% at worst, and its changes between defects in one host were 8% off, with the right sign in 269 of the 270 that were over 3%. HSE06 was about 2% off, and PBEsol and RPBE 3 to 4% too low. Over both H and heavier atoms, 45 isotope shifts were 4.6% off. Most of the measured lines were read in abstracts, reviews and tables, and no mode in a gap of the host's bands was among them.", "known_error": "In 95 defects in oxides, nitrides and other crystals with wide gaps, a cell of about twice this size changed local modes by 0.5% on average and 2.6% at most, but for one that relaxed otherwise. A 2×2×2 k-mesh changed those of about 120 defects by 0.2% on average and 3% at most. Harder PAW files at 950 eV changed 115 defects' modes by 0.5% on average and 7% at most. Moving every atom changed three defects' by at most 0.2%. A mode near a band's edge can count as local in one cell and not in another, and one can be missed if it's weakly localised, above all in a gap, or if it lies mostly on a displaced neighbour. Under 1,000 cm⁻¹ HSE06's values, which come from its forces, are now and then rough. ", "definitions": "A local mode here lies outside the perfect crystal's phonon bands (over 1% above their top, or in a gap and 2.5% clear of them), and has at least 30% of its kinetic energy on the light atoms and their neighbours. The defect's other atoms may have modes of their own, which are given apart, and only where they were calculated and lie over 2% above the bands. The point group is that of the atoms within about 3 Å of the defect, to 0.05 Å. Modes that it makes degenerate are given as one, at their mean, since the cell's shape and its k-points can split them, and can lower the point group too. Wavenumbers are harmonic unless they're called anharmonic, and are for each element's commonest isotope. Whether a mode shows in infrared absorption or Raman scattering isn't calculated. A light atom's force constants and own wavenumbers are with every other atom held, along its three principal axes, and aren't lines of a spectrum. Its quartiles are those of the wavenumbers among which its kinetic energy along that axis is shared once all atoms move. Inside the host's bands these are rough, since they rest mostly on the perfect crystal's force constants, and are no sharp lines. A small v is a vacancy.", "structure_in_r²SCAN": {"shape": "One Ti lies on a 4-fold site of Si, with 5 C at 1.92 to 2.08 Å. One C lies 0.87 Å from a 4-fold site of C, with 1 C at 1.38 Å, 1 Si at 1.71 Å and 1 Ti at 1.92 Å. Those two atoms are 1.92 Å apart. Of the host's other atoms, these have drawn apart: Si–C from 1.89 to 2.83 Å.", "point_group": "Cs", "atoms_Å": {"C#1": "0.000 0.000 0.000", "C#2": "-1.175 -0.685 0.245", "Si#3": "1.180 0.676 1.029", "Ti#4": "-0.675 -0.394 -1.755", "Si#5": "-0.791 -2.295 0.958", "C#6": "-2.422 -1.408 -2.263", "Si#7": "-2.376 0.453 0.956"}, "largest_force_left_eV/Å": 0.004}, "electrons_in_r²SCAN": {"net_spin_μB": 1, "moments_in_the_atoms'_spheres_μB": {"C#1": 0.3, "Ti#4": 0.11}, "least_gap_within_one_spin_at_the_k_point_eV": 1.34, "energies_of_other_net_spins_above_it_unrelaxed_eV": {"3 μB": 2.04}}, "top_of_the_host's_phonon_bands_in_r²SCAN": "956 cm⁻¹, from the force constants of a perfect cell of 160 sites. Those lack the long-range field of the longest longitudinal optical waves, which may lie higher, or in a gap. Without that field a gap among the optical bands can also close, and a mode in it then isn't listed.", "local_modes": [{"r²SCAN_wavenumber_cm⁻¹": 1477, "degeneracy": 1, "lies": "54% above the host's phonon bands", "motion": "C#1 moves to and fro between C#2 and Si#3, lengthening one distance as it shortens the other: an asymmetric stretch.", "shares_of_its_kinetic_energy": {"C#1": 0.62, "C#2": 0.34, "Si#3": 0.03}, "moves_for_a_longest_of_1": {"C#1": "0.85 0.49 0.20", "C#2": "-0.62 -0.35 0.19", "Si#3": "-0.09 -0.05 -0.09"}, "changes_of_bonds_with_those_moves": {"C#1–C#2": 1.66, "C#1–Si#3": -1.04, "C#1–Ti#4": 0.61}, "direction_of_C#1's_move": "79° from the c axis", "isotopes_in_r²SCAN": [{"change": "¹³C in place of ¹²C at C#1", "wavenumber_cm⁻¹": 1441, "shift_cm⁻¹": -35.7}, {"change": "¹³C in place of ¹²C at C#2", "wavenumber_cm⁻¹": 1458, "shift_cm⁻¹": -18.9}], "by_method_cm⁻¹": {"r²SCAN": 1477, "HSE06": 1491, "PBEsol": 1445, "RPBE": 1442}, "methods'_range_as_%_of_their_mean": 3.3}, {"r²SCAN_wavenumber_cm⁻¹": 1002, "degeneracy": 1, "lies": "5% above the host's phonon bands, but so near them that the longest longitudinal optical waves, which the cell lacks, may reach it", "motion": "C#1 moves to and fro between Si#3 and Ti#4, lengthening one distance as it shortens the other: an asymmetric stretch.", "shares_of_its_kinetic_energy": {"C#1": 0.42, "C#2": 0.3, "Si#3": 0.14}, "moves_for_a_longest_of_1": {"C#1": "-0.28 -0.16 -0.95", "C#2": "-0.71 -0.37 0.27", "Si#3": "0.26 0.15 0.23", "Ti#4": "0.06 0.04 0.07", "C#6": "-0.02 -0.01 0.13"}, "changes_of_bonds_with_those_moves": {"C#1–C#2": 0.69, "C#1–Si#3": 1.21, "C#1–Ti#4": -1.09}, "direction_of_C#1's_move": "19° from the c axis", "isotopes_in_r²SCAN": [{"change": "¹³C in place of ¹²C at C#1", "wavenumber_cm⁻¹": 986, "shift_cm⁻¹": -16.1}, {"change": "¹³C in place of ¹²C at C#2", "wavenumber_cm⁻¹": 990, "shift_cm⁻¹": -11.9}], "by_method_cm⁻¹": {"r²SCAN": 1002, "HSE06": 1006, "PBEsol": 976, "RPBE": 981}, "methods'_range_as_%_of_their_mean": 3.1}, {"r²SCAN_wavenumber_cm⁻¹": 672, "degeneracy": 1, "lies": "in the gap between the host's phonon bands, from 627 to 740 cm⁻¹", "motion": "It's mostly a motion of other atoms, with under a tenth of its kinetic energy on C#1.", "shares_of_its_kinetic_energy": {"C#6": 0.34, "C#2": 0.23, "Ti#4": 0.07, "Si#5": 0.07, "Si#7": 0.07, "C#1": 0.05}, "moves_for_a_longest_of_1": {"C#1": "-0.20 -0.12 0.29", "C#2": "0.00 0.00 0.82", "Ti#4": "-0.10 -0.06 -0.21", "Si#5": "-0.03 0.24 -0.15", "C#6": "0.80 0.45 0.40", "Si#7": "0.20 -0.15 -0.15"}, "changes_of_bonds_with_those_moves": {"C#1–C#2": -0.14, "C#1–Ti#4": 0.4}, "isotopes_in_r²SCAN": [{"change": "¹³C in place of ¹²C at C#1", "wavenumber_cm⁻¹": 671, "shift_cm⁻¹": -1.3}], "by_method_cm⁻¹": {"r²SCAN": 672, "HSE06": 677, "PBEsol": 659, "RPBE": 661}, "methods'_range_as_%_of_their_mean": 2.8}], "light_atoms_in_r²SCAN": [{"atom": "C#1", "neighbours_Å": {"C#2": 1.382, "Si#3": 1.705, "Ti#4": 1.921}, "principal_axes": [{"axis": "-0.81 -0.47 -0.34", "force_constant_eV/Å²": 68.0, "own_wavenumber_cm⁻¹": 1241, "quartiles_cm⁻¹": [1000, 1480, 1480]}, {"axis": "-0.29 -0.17 0.94", "force_constant_eV/Å²": 21.0, "own_wavenumber_cm⁻¹": 690, "quartiles_cm⁻¹": [320, 560, 1000]}, {"axis": "-0.50 0.87 0.00", "force_constant_eV/Å²": 4.76, "own_wavenumber_cm⁻¹": 329, "quartiles_cm⁻¹": [260, 290, 340]}]}], "bonds_by_method_Å": {"C#1–C#2": {"r²SCAN": 1.382, "HSE06": 1.381, "PBEsol": 1.384, "RPBE": 1.389}}, "host_crystal": {"primitive_cell_Å": ["3.0779 0.0000 0.0000", "-1.5390 2.6655 0.0000", "0.0000 0.0000 10.0772"], "supercell_matrices": {"96 sites": [[4, 2, 0], [-2, 2, 0], [1, 2, 1]]}}, "run_times": ["r²SCAN relaxation, force constants and local modes, in VASP, in the small cell (97 atoms): 3,449 s on 16 vCPUs (AMD EPYC).", "HSE06 relaxation and displacements, in VASP, in the small cell (97 atoms): 4,813 s on 32 vCPUs (AMD EPYC).", "PBEsol relaxation and displacements, in VASP, in the small cell (97 atoms): 798 s on 16 vCPUs (Intel Xeon).", "RPBE relaxation and displacements, in VASP, in the small cell (97 atoms): 741 s on 16 vCPUs (AMD EPYC).", "r²SCAN single point at another spin, in VASP, in the small cell (97 atoms): 239 s on 16 vCPUs (AMD EPYC)."]}